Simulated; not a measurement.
{"series": "The size of Ga on a site of P in crystals with a gap, at the charge 0", "what_changes": "the host", "about": "These values are gathered from the members' own records, and the series may have further members that aren't given here. A pair of members is compared in the methods that have both. The methods disagree on it if two put it in opposite orders, each by more than any stated margin, and it's otherwise too close to tell if one is within that margin. Signs are counted likewise. A percentage is null where the mean size is within the margin. Agreement between methods doesn't show that they're right.", "quantities": [{"quantity": "the relaxation volume, in Å³", "methods_and_checks": ["Plane-wave PAW DFT, from supercells' stresses, with each method on its own lattice. Against measurements, and as a share of their mean size, HSE06 missed the volumes of 12 dopants in Si, Ge, GaAs and diamond by 20% on average, the pressure shifts of 16 levels in Si, Ge, GaAs and InP by 19%, and the traceless dipoles of 6 defects in Si and diamond by 26%, with every clear sign right. Most of those levels' shifts are largely the band's own. No other host was checked, and so no oxide or nitride."], "members": [{"member": "zinc-blende GaP", "HSE06": 9.0, "DD-r²SCAN": 8.2, "r²SCAN": 7.9}, {"member": "zinc-blende InP", "HSE06": 10.7, "DD-r²SCAN": 9.6, "r²SCAN": 8.7}], "agreement": {"margin": 0.7, "all methods": {"on_each_member's_sign": {"agree": 2, "disagree": 0}, "on_each_pair's_order": {"agree": 1, "disagree": 0}}, "DD-r²SCAN against HSE06": {"on_each_member's_sign": {"agree": 2, "disagree": 0}, "on_each_pair's_order": {"agree": 1, "disagree": 0}, "mean_difference": -0.95, "mean_absolute_difference_as_percent_of_the_mean_size": 9.6, "mean_absolute_difference_in_changes_between_members_as_percent_of_their_mean_size": 17.6}, "r²SCAN against HSE06": {"on_each_member's_sign": {"agree": 2, "disagree": 0}, "on_each_pair's_order": {"agree": 1, "disagree": 0}, "mean_difference": -1.55, "mean_absolute_difference_as_percent_of_the_mean_size": 15.7, "mean_absolute_difference_in_changes_between_members_as_percent_of_their_mean_size": 52.9}}}]}